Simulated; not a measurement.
{"series": "Au clusters on Mo(110), with half a layer of O in threefold hollows (2×1)", "what_changes": "the number of atoms", "about": "These values are gathered from the members' own records, and the series may have further members that aren't given here. A pair of members is compared in the methods that have both. The methods disagree on it if two put it in opposite orders, each by more than any stated margin, and it's otherwise too close to tell if one is within that margin. Signs are counted likewise. A percentage is null where the mean size is within the margin. Agreement between methods doesn't show that they're right.", "quantities": [{"quantity": "heaped less flat, for the whole cluster (positive if flat is lower), in eV", "methods_and_checks": ["Slab DFT in our DFT code, on the lowest flat and heaped clusters that a search with learned potentials and DFT found. Each semilocal method relaxed those, and any hybrid's or VASP's values are single points. A positive binding is a gain. One that breaks or much stretches a bond of the slab counts as reacted, and is used only where no other was found, or where most clusters react. A cluster is heaped if an atom sits on top of others, or stands over 1.2 Å above one and clearly further from the slab, so an upright one counts. Any other is called flat, and can be tilted, puckered or even three-dimensional. Either may be a saddle. This method missed our own marks against measurements. In r²SCAN+rVV10, dimers' binding on metals had a median error of 47% (0.09 eV; always guessing the measured median gives 34%), too strong in 6 of 14, with the right sign in 10 of 11 changes over 0.1 eV. Lone atoms' binding, nearly all on metals, had a median error of 26% (0.53 eV; always guessing the measured median gives 15%), too strong in 21 of 26, with the right sign in 48 of 62 changes over 0.1 eV. Whether the flat cluster of six is the lower gave the observed wetting in 50 of 59 pairs, and wrongly said 'wets' in 9 and 'does not wet' in 0, while guessing that metals alone are wetted gets 50. No nitride, silica or passivated face was among these. The search can miss a form's lowest cluster, and the slab, its mesh or a sheet's cell can be too small. A search of twice the effort from another seed, on 25 random pairs whose surface mostly stays intact, ended over 0.1 eV lower for 8 of 129 structures and as much higher for 1 (by at most 1.2 eV, or 11% of that one's binding against free atoms). It found 6 forms that the first hadn't, and missed 3. With a denser mesh (and a metal one layer thicker) or a wider sheet, the binding per atom of 12 clusters of four against free atoms moved by at most 0.09 eV (2%). Heaped less flat moved by at most 0.11 eV (10% of its mean size), but for one case whose new search missed the lowest heap, by 2.0 eV."], "members": [{"member": "2 atoms", "r²SCAN+rVV10": 1.48, "RPBE": 0.79, "PBEsol": 1.41}, {"member": "3 atoms", "r²SCAN+rVV10": 0.8, "RPBE": 0.33, "PBEsol": 0.74}, {"member": "4 atoms", "note": "Its own record lists doubts.", "r²SCAN+rVV10": -1.07, "PBEsol": -1.17}], "agreement": {"margin": 0.05, "all methods": {"on_each_member's_sign": {"agree": 3, "disagree": 0}, "on_each_pair's_order": {"agree": 3, "disagree": 0}}, "PBEsol against r²SCAN+rVV10": {"on_each_member's_sign": {"agree": 3, "disagree": 0}, "on_each_pair's_order": {"agree": 3, "disagree": 0}, "mean_difference": -0.0767, "mean_absolute_difference_as_percent_of_the_mean_size": 6.9, "mean_absolute_difference_in_changes_between_members_as_percent_of_their_mean_size": 1.6}, "RPBE against r²SCAN+rVV10": {"on_each_member's_sign": {"agree": 2, "disagree": 0}, "on_each_pair's_order": {"agree": 1, "disagree": 0}, "mean_difference": -0.58, "mean_absolute_difference_as_percent_of_the_mean_size": 50.9, "mean_absolute_difference_in_changes_between_members_as_percent_of_their_mean_size": 32.4}}}, {"quantity": "binding of the last atom, against a lone adatom, in eV", "methods_and_checks": ["Slab DFT in our DFT code, on the lowest flat and heaped clusters that a search with learned potentials and DFT found. Each semilocal method relaxed those, and any hybrid's or VASP's values are single points. A positive binding is a gain. One that breaks or much stretches a bond of the slab counts as reacted, and is used only where no other was found, or where most clusters react. A cluster is heaped if an atom sits on top of others, or stands over 1.2 Å above one and clearly further from the slab, so an upright one counts. Any other is called flat, and can be tilted, puckered or even three-dimensional. Either may be a saddle. This method missed our own marks against measurements. In r²SCAN+rVV10, dimers' binding on metals had a median error of 47% (0.09 eV; always guessing the measured median gives 34%), too strong in 6 of 14, with the right sign in 10 of 11 changes over 0.1 eV. Lone atoms' binding, nearly all on metals, had a median error of 26% (0.53 eV; always guessing the measured median gives 15%), too strong in 21 of 26, with the right sign in 48 of 62 changes over 0.1 eV. Whether the flat cluster of six is the lower gave the observed wetting in 50 of 59 pairs, and wrongly said 'wets' in 9 and 'does not wet' in 0, while guessing that metals alone are wetted gets 50. No nitride, silica or passivated face was among these. The search can miss a form's lowest cluster, and the slab, its mesh or a sheet's cell can be too small. A search of twice the effort from another seed, on 25 random pairs whose surface mostly stays intact, ended over 0.1 eV lower for 8 of 129 structures and as much higher for 1 (by at most 1.2 eV, or 11% of that one's binding against free atoms). It found 6 forms that the first hadn't, and missed 3. With a denser mesh (and a metal one layer thicker) or a wider sheet, the binding per atom of 12 clusters of four against free atoms moved by at most 0.09 eV (2%). Heaped less flat moved by at most 0.11 eV (10% of its mean size), but for one case whose new search missed the lowest heap, by 2.0 eV."], "members": [{"member": "2 atoms", "r²SCAN+rVV10": 0.2, "RPBE": 0.1, "PBEsol": 0.23}, {"member": "3 atoms", "r²SCAN+rVV10": 0.35, "RPBE": 0.22, "PBEsol": 0.37}, {"member": "4 atoms", "note": "Its own record lists doubts.", "r²SCAN+rVV10": -0.48, "RPBE": -0.13, "PBEsol": -0.41}, {"member": "5 atoms", "note": "Its own record lists doubts.", "r²SCAN+rVV10": -0.27, "RPBE": -0.1, "PBEsol": -0.19}, {"member": "6 atoms", "note": "Its own record lists doubts.", "r²SCAN+rVV10": 0.14, "RPBE": -0.23, "PBEsol": 0.04}], "agreement": {"margin": 0.05, "all methods": {"on_each_member's_sign": {"agree": 4, "disagree": 1}, "on_each_pair's_order": {"agree": 7, "disagree": 2, "too_close_to_tell": 1}}, "RPBE against r²SCAN+rVV10": {"on_each_member's_sign": {"agree": 4, "disagree": 1}, "on_each_pair's_order": {"agree": 7, "disagree": 2, "too_close_to_tell": 1}, "mean_difference": -0.016, "mean_absolute_difference_as_percent_of_the_mean_size": 77.8, "mean_absolute_difference_in_changes_between_members_as_percent_of_their_mean_size": 81.7}, "PBEsol against r²SCAN+rVV10": {"on_each_member's_sign": {"agree": 4, "disagree": 0, "too_close_to_tell": 1}, "on_each_pair's_order": {"agree": 10, "disagree": 0}, "mean_difference": 0.02, "mean_absolute_difference_as_percent_of_the_mean_size": 20.8, "mean_absolute_difference_in_changes_between_members_as_percent_of_their_mean_size": 19.2}}}, {"quantity": "energy per atom over the bulk metal, in eV", "methods_and_checks": ["Slab DFT in our DFT code, on the lowest flat and heaped clusters that a search with learned potentials and DFT found. Each semilocal method relaxed those, and any hybrid's or VASP's values are single points. A positive binding is a gain. One that breaks or much stretches a bond of the slab counts as reacted, and is used only where no other was found, or where most clusters react. A cluster is heaped if an atom sits on top of others, or stands over 1.2 Å above one and clearly further from the slab, so an upright one counts. Any other is called flat, and can be tilted, puckered or even three-dimensional. Either may be a saddle. This method missed our own marks against measurements. In r²SCAN+rVV10, dimers' binding on metals had a median error of 47% (0.09 eV; always guessing the measured median gives 34%), too strong in 6 of 14, with the right sign in 10 of 11 changes over 0.1 eV. Lone atoms' binding, nearly all on metals, had a median error of 26% (0.53 eV; always guessing the measured median gives 15%), too strong in 21 of 26, with the right sign in 48 of 62 changes over 0.1 eV. Whether the flat cluster of six is the lower gave the observed wetting in 50 of 59 pairs, and wrongly said 'wets' in 9 and 'does not wet' in 0, while guessing that metals alone are wetted gets 50. No nitride, silica or passivated face was among these. The search can miss a form's lowest cluster, and the slab, its mesh or a sheet's cell can be too small. A search of twice the effort from another seed, on 25 random pairs whose surface mostly stays intact, ended over 0.1 eV lower for 8 of 129 structures and as much higher for 1 (by at most 1.2 eV, or 11% of that one's binding against free atoms). It found 6 forms that the first hadn't, and missed 3. With a denser mesh (and a metal one layer thicker) or a wider sheet, the binding per atom of 12 clusters of four against free atoms moved by at most 0.09 eV (2%). Heaped less flat moved by at most 0.11 eV (10% of its mean size), but for one case whose new search missed the lowest heap, by 2.0 eV."], "members": [{"member": "2 atoms", "r²SCAN+rVV10": 0.39, "RPBE": 0.18, "PBEsol": 0.37}, {"member": "3 atoms", "r²SCAN+rVV10": 0.3, "RPBE": 0.13, "PBEsol": 0.29}, {"member": "4 atoms", "note": "Its own record lists doubts.", "r²SCAN+rVV10": 0.47, "RPBE": 0.19, "PBEsol": 0.44}, {"member": "5 atoms", "note": "Its own record lists doubts.", "r²SCAN+rVV10": 0.53, "RPBE": 0.22, "PBEsol": 0.49}, {"member": "6 atoms", "note": "Its own record lists doubts.", "r²SCAN+rVV10": 0.5, "RPBE": 0.26, "PBEsol": 0.48}], "agreement": {"margin": 0.04, "all methods": {"on_each_member's_sign": {"agree": 5, "disagree": 0}, "on_each_pair's_order": {"agree": 5, "disagree": 0, "too_close_to_tell": 5}}, "RPBE against r²SCAN+rVV10": {"on_each_member's_sign": {"agree": 5, "disagree": 0}, "on_each_pair's_order": {"agree": 5, "disagree": 0, "too_close_to_tell": 5}, "mean_difference": -0.242, "mean_absolute_difference_as_percent_of_the_mean_size": 55.3, "mean_absolute_difference_in_changes_between_members_as_percent_of_their_mean_size": 61.4}, "PBEsol against r²SCAN+rVV10": {"on_each_member's_sign": {"agree": 5, "disagree": 0}, "on_each_pair's_order": {"agree": 8, "disagree": 0, "too_close_to_tell": 2}, "mean_difference": -0.024, "mean_absolute_difference_as_percent_of_the_mean_size": 5.5, "mean_absolute_difference_in_changes_between_members_as_percent_of_their_mean_size": 12.3}}}]}